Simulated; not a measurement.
{"formula": "CaGaSi", "space_group": "P6_3/mmc", "property": "plasma frequency and Fermi velocity", "method": {"name": "r²SCAN", "program": "The DFT code and BoltzTraP2 26.3.1", "known_error": "In our tests on 28 metals, its plasma frequencies missed the measured ones by 13% in the median and were mostly too high, most of all in the magnets Fe and FeSn, at 1.7 and 2.6 times the measured."}, "notes": ["BoltzTraP2 interpolated the bands from 736 irreducible k-points. The sums over the Fermi surface are at 300 K, without spin–orbit coupling. The plasma frequency is Drude's, unscreened. All electrons are taken to have one mean free path λ, which isn't calculated. Correlations that make electrons heavier are left out."], "values": {"plasma_frequency_eV": 3.77, "rms_fermi_velocity_1e5_m_per_s": 6.04, "resistivity_times_mean_free_path_1e-16_ohm_m2": 21.6, "lowest_plasma_frequency_eV": 2.49, "highest_plasma_frequency_eV": 4.26, "resistivity_times_mean_free_path_along_best_axis_1e-16_ohm_m2": 17.0, "resistivity_times_mean_free_path_along_worst_axis_1e-16_ohm_m2": 46.7}, "structure": {"cell": {"a": 4.108, "c": 26.424}, "sites": [["Ca", "2a", 0, 0, 0], ["Ca", "4e", 0, 0, 0.1671], ["Ga", "2c", "1/3", "2/3", 0.25], ["Ga", "4f", "1/3", "2/3", 0.0915], ["Si", "2d", "1/3", "2/3", 0.75], ["Si", "4f", "1/3", "2/3", 0.5779]], "relaxed_in": "r²SCAN", "starting_structure": "a guess, made by putting other elements into another crystal's structure, and relaxing or resizing it with learned potentials"}, "ground_state": {"method": "r²SCAN", "program": "dft", "energy_above_hull_meV_per_atom": 2, "magnetic_order": "none"}, "notes_on_the_results": {"notes": ["The plasma frequency is 4.26 eV in the ab plane and 2.49 along c, with a root mean square of 3.77. On their own k-mesh, these sums have 0.32 states per eV and atom at the Fermi level.", "The resistivity times λ is 17.0 × 10⁻¹⁶ Ω m² in the ab plane and 46.7 along c, with a harmonic mean of 21.6."]}, "run_times": {"this_property": ["r²SCAN single point with band energies, 9 runs (18 atoms, 200 k-points): from 15 s (bands at 32 k-points) to 71 s (bands at 736 k-points) on 16 vCPUs (Intel Xeon), summing to 6.6 min.", "BoltzTraP2, band interpolation and Boltzmann transport, 5 runs (18 atoms, 8 bands): from 4 s (32 irreducible k-points) to 10 s (736 irreducible k-points) on 4 vCPUs (AMD EPYC), summing to 28 s.", "Together these used 1.8 vCPU-hours."]}}